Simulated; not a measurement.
{"formula": "Y2ZrIr3", "space_group": "P6_3/mmc", "property": "plasma frequency and Fermi velocity", "method": {"name": "r²SCAN", "program": "The DFT code and BoltzTraP2 26.3.1", "known_error": "In our tests on 28 metals, its plasma frequencies missed the measured ones by 13% in the median and were mostly too high, most of all in the magnets Fe and FeSn, at 1.7 and 2.6 times the measured."}, "notes": ["BoltzTraP2 interpolated the bands from 95 irreducible k-points. The sums over the Fermi surface are at 300 K, without spin–orbit coupling. The plasma frequency is Drude's, unscreened. All electrons are taken to have one mean free path λ, which isn't calculated. Correlations that make electrons heavier are left out."], "structure": {"cell": {"a": 5.705, "c": 8.268}, "sites": [["Y", "4f", "1/3", "2/3", 0.0613], ["Zr", "2a", 0, 0, 0], ["Ir", "6h", 0.825, 0.65, 0.25]], "relaxed_in": "r²SCAN", "starting_structure": "a guess, made by putting other elements into another crystal's structure, and relaxing or resizing it with learned potentials"}, "values": {"plasma_frequency_eV": 2.87, "rms_fermi_velocity_1e5_m_per_s": 3.48, "resistivity_times_mean_free_path_1e-16_ohm_m2": 24.1, "lowest_plasma_frequency_eV": 2.15, "highest_plasma_frequency_eV": 3.93, "resistivity_times_mean_free_path_along_best_axis_1e-16_ohm_m2": 16.7, "resistivity_times_mean_free_path_along_worst_axis_1e-16_ohm_m2": 31.1}, "ground_state": {"method": "r²SCAN", "program": "dft", "energy_above_hull_meV_per_atom": 0, "magnetic_order": "none"}, "notes_on_the_results": {"notes": ["The plasma frequency is 2.15 eV in the ab plane and 3.93 along c, with a root mean square of 2.87. On their own k-mesh, these sums have 0.51 states per eV and atom at the Fermi level.", "The resistivity times λ is 31.1 × 10⁻¹⁶ Ω m² in the ab plane and 16.7 along c, with a harmonic mean of 24.1."]}, "run_times": {"this_property": ["r²SCAN single point with band energies (12 atoms, 245 k-points, bands at 40 k-points): 19 s on 4 vCPUs (AMD EPYC).", "r²SCAN single point with band energies, 2 runs (12 atoms, 245 k-points): 11 s (bands at 95 k-points) and 17 s (bands at 320 k-points) on 16 vCPUs (AMD EPYC).", "BoltzTraP2, band interpolation and Boltzmann transport, 2 runs (12 atoms, 10 bands): 4 s (40 irreducible k-points) and 5 s (95 irreducible k-points) on 4 vCPUs (Intel Xeon).", "Together these used 9.3 vCPU-minutes."]}}